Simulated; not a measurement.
{"series": "Adsorption of CF2 on hydroxylated HfO₂", "what_changes": "its form and face", "about": "These values are gathered from the members' own records, and the series may have further members that aren't given here. A pair of members is compared in the methods that have both. The methods disagree on it if two put it in opposite orders, each by more than any stated margin, and it's otherwise too close to tell if one is within that margin. Signs are counted likewise. A percentage is null where the mean size is within the margin. Agreement between methods doesn't show that they're right.", "quantities": [{"quantity": "adsorption energy, in eV", "methods_and_checks": ["Plane-wave PAW DFT, with one adsorbate in a periodic slab's cell. A learned potential proposed the poses, r²SCAN+rVV10 relaxed the best, and the other functionals took its lowest structure, which they relaxed again on metals and left as it was elsewhere, so another form may be lower in them. Each value is for the lowest structure found in which the adsorbate stays whole, counted from the clean slab and the free adsorbate, and is negative for binding. A member that reacted in every start, or in effect in its lowest structure, is missing. Reactions weren't searched for and no barrier was calculated, so a member with no remark on a lower product may be only metastable too. Members can also differ in their cell, as each one's coverage shows, and unlike surfaces in their slab's thickness and in how fully they're ended."], "members": [{"member": "hydroxylated monoclinic HfO₂(-111), with 2.3 terminal OH and 2.3 bridging OH per nm²", "note": "0.8 per nm²; C bonded to the surface's Hf at 2.35 Å, with 1 Hf–O bond of the slab opened; the search also met a lower product of a reaction, at -2.97 eV in r²SCAN+rVV10; its class is unchecked against measurements", "r²SCAN+rVV10": -1.73, "rev-vdW-DF2": -1.45, "RPBE-D3": -1.11, "HSE06-D3": -1.63, "ωB97M-V": -1.55}, {"member": "hydroxylated monoclinic HfO₂(001), with 7.6 bridging OH per nm²", "note": "0.9 per nm²; C bonded to the surface's Hf at 2.25 Å, hydrogen-bonded; the search also met a lower product of a reaction, at -2.98 eV in r²SCAN+rVV10; its class is unchecked against measurements", "r²SCAN+rVV10": -1.53, "rev-vdW-DF2": -1.31, "RPBE-D3": -0.92, "HSE06-D3": -1.5, "ωB97M-V": -1.32}, {"member": "amorphous HfO₂ with 6.7 OH per nm²", "note": "0.8 per nm²; C bonded to the surface's Hf at 2.34 Å, with 1 C–F bond much stretched, with 1 Hf–O bond of the slab opened, reaching below the outermost atoms; the search also met a lower product of a reaction, at -3.08 eV in r²SCAN+rVV10; its class is unchecked against measurements; its own record has a doubt", "r²SCAN+rVV10": -1.76, "rev-vdW-DF2": -1.44, "RPBE-D3": -1.03, "HSE06-D3": -1.65, "ωB97M-V": -1.5}], "agreement": {"margin": 0.05, "all methods": {"on_each_member's_sign": {"agree": 3, "disagree": 0}, "on_each_pair's_order": {"agree": 2, "disagree": 0, "too_close_to_tell": 1}}, "rev-vdW-DF2 against r²SCAN+rVV10": {"on_each_member's_sign": {"agree": 3, "disagree": 0}, "on_each_pair's_order": {"agree": 2, "disagree": 0, "too_close_to_tell": 1}, "mean_difference": 0.273, "mean_absolute_difference_as_percent_of_the_mean_size": 16.3, "mean_absolute_difference_in_changes_between_members_as_percent_of_their_mean_size": 43.5}, "RPBE-D3 against r²SCAN+rVV10": {"on_each_member's_sign": {"agree": 3, "disagree": 0}, "on_each_pair's_order": {"agree": 2, "disagree": 0, "too_close_to_tell": 1}, "mean_difference": 0.653, "mean_absolute_difference_as_percent_of_the_mean_size": 39.0, "mean_absolute_difference_in_changes_between_members_as_percent_of_their_mean_size": 52.2}, "HSE06-D3 against r²SCAN+rVV10": {"on_each_member's_sign": {"agree": 3, "disagree": 0}, "on_each_pair's_order": {"agree": 2, "disagree": 0, "too_close_to_tell": 1}, "mean_difference": 0.08, "mean_absolute_difference_as_percent_of_the_mean_size": 4.8, "mean_absolute_difference_in_changes_between_members_as_percent_of_their_mean_size": 34.8}, "ωB97M-V against r²SCAN+rVV10": {"on_each_member's_sign": {"agree": 3, "disagree": 0}, "on_each_pair's_order": {"agree": 2, "disagree": 0, "too_close_to_tell": 1}, "mean_difference": 0.217, "mean_absolute_difference_as_percent_of_the_mean_size": 12.9, "mean_absolute_difference_in_changes_between_members_as_percent_of_their_mean_size": 34.8}}}]}